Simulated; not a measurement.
{"property": "local vibrational modes of a defect", "host": "Hf₀.₅Zr₀.₅O₂ in hafnia's polar orthorhombic form, with Hf and Zr in alternate (001) planes", "formula": "HfZrO4", "defect": "an interstitial O paired with an interstitial O", "symbol": "O_i–O_i", "charge": "+2", "space_group_of_the_host": "Pc", "series": ["Local modes of an interstitial O paired with another defect, in Hf₀.₅Zr₀.₅O₂ in hafnia's polar orthorhombic form, with Hf and Zr in alternate (001) planes", "Local modes of O_i–O_i in Hf₀.₅Zr₀.₅O₂ in hafnia's polar orthorhombic form, with Hf and Zr in alternate (001) planes, by charge", "Local modes of O_i–O_i(+2) across hosts"], "method": "Every value is calculated by DFT, and not measured, in the plane-wave PAW program VASP 6.6.1, and is in the meta-GGA r²SCAN unless it's under another method's name. The cell has 144 sites, on the lattice of r²SCAN in our DFT code, with one mean-value k-point, a cutoff of 500 eV and the PAW files Hf_sv_GW, O_GW_new and Zr_sv_GW. Its charge has a uniform background, and its forces no correction for that. Each run began with a rough one in PBEsol, from neutral atoms, whose mismatch in charge can set off a BRMIX warning there. The form and spin that it starts from were the lowest at this charge in HSE06, in a search of many sites, shapes and spins in our DFT code, on an earlier build, in which this charge is stable for some Fermi levels. That leaves out states whose carrier spreads into the host's bands. Such a search misses a lower form in about 4% of cases. r²SCAN relaxed that start, and moved each light atom (O#1, O#2 and O#3) by ±0.02 Å along three axes. The other force constants began as the perfect supercell's in r²SCAN, with guessed springs for new bonds. Those that a local mode needs were then calculated, by further moves along it, until at least 95% of it lay along calculated moves. That analysis is by our own code. To compare methods, r²SCAN, the screened hybrid HSE06 and the GGAs PBEsol and RPBE were each set to relax the defect in a cell of 96 sites with one k-point, and to move it there along the highest of those modes, up to three (only the highest of a degenerate set), allowing for a small change in their shape. All keep that one lattice. Each method's own would change its values. There is no dispersion term, spin–orbit coupling, temperature or zero-point expansion of the lattice.", "lab_check": "For modes of heavier atoms, r²SCAN passed a check against 45 measured lines in semiconductors, with none in an oxide. It found no mode for one. Its harmonic values of the rest were 2.0% off on average and 9% at worst, and its changes between defects in one host were 8% off, with the right sign in 269 of the 270 that were over 3%. HSE06 was about 2% off, and PBEsol and RPBE 3 to 4% too low. Over both H and heavier atoms, 45 isotope shifts were 4.6% off. Most of the measured lines were read in abstracts, reviews and tables, and no mode in a gap of the host's bands was among them.", "known_error": "Most defects' modes in such crystals differ by under 3% between this cell and a smaller one. But among those for which the smaller was given up, as here, they differed by up to 15%, and no cell larger than this one was tried. Harder PAW files at 950 eV changed 115 defects' modes by 0.5% on average and 7% at most. Moving every atom changed three defects' by at most 0.2%. A mode near a band's edge can count as local in one cell and not in another, and one can be missed if it's weakly localised, above all in a gap, or if it lies mostly on a displaced neighbour. Under 1,000 cm⁻¹ HSE06's values, which come from its forces, are now and then rough. ", "definitions": "A local mode here lies outside the perfect crystal's phonon bands (over 1% above their top, or in a gap and 2.5% clear of them), and has at least 30% of its kinetic energy on the light atoms and their neighbours. The defect's other atoms may have modes of their own, which are given apart, and only where they were calculated and lie over 2% above the bands. The point group is that of the atoms within about 3 Å of the defect, to 0.05 Å. Modes that it makes degenerate are given as one, at their mean, since the cell's shape and its k-points can split them, and can lower the point group too. Wavenumbers are harmonic unless they're called anharmonic, and are for each element's commonest isotope. Whether a mode shows in infrared absorption or Raman scattering isn't calculated. A light atom's force constants and own wavenumbers are with every other atom held, along its three principal axes, and aren't lines of a spectrum. Its quartiles are those of the wavenumbers among which its kinetic energy along that axis is shared once all atoms move. Inside the host's bands these are rough, since they rest mostly on the perfect crystal's force constants, and are no sharp lines. A small v is a vacancy.", "notes": ["In the search r²SCAN preferred a somewhat different structure, so in r²SCAN this one may be metastable.", "A smaller cell, of 96 sites, was tried first and given up. A light atom's bond came out 2.8% off the search's."], "structure_in_r²SCAN": {"shape": "One O lies between the sites, with 1 O at 1.48 Å, 2 Hf at 2.10 to 2.23 Å and 1 Zr at 2.37 Å. One O lies between the sites, with 1 O at 1.46 Å, 1 Hf at 2.04 Å and 1 Zr at 2.20 Å. One O lies 0.94 Å from a 3-fold site of O, with 1 O at 1.46 Å, 2 Zr at 2.12 to 2.14 Å and 1 Hf at 2.66 Å. A 3-fold site of O is empty, 1.40 Å from the O, 1.24 Å from the O and 1.95 Å from the O.", "point_group": "C1", "atoms_Å": {"O#1": "0.000 0.000 0.000", "O#2": "1.549 -0.178 -1.597", "O#3": "-0.834 -0.228 -4.380", "O#4": "-0.705 0.166 -2.981", "O#5": "2.972 -0.468 -1.416", "O#6": "-0.922 0.070 1.151", "Hf#7": "1.219 -1.814 -0.432", "Hf#8": "-1.551 1.230 -0.689", "Hf#9": "-1.382 1.181 -5.865", "Zr#10": "-1.748 -1.674 -3.047", "Zr#11": "1.157 1.191 -3.268", "Zr#12": "0.946 1.109 1.871", "Hf#13": "1.222 -1.594 -5.743"}, "largest_force_left_eV/Å": 0.009}, "electrons_in_r²SCAN": {"net_spin_μB": 0, "least_gap_within_one_spin_at_the_k_point_eV": 3.77, "energies_of_other_net_spins_above_it_unrelaxed_with_96_sites_and_one_k_point_eV": {"2 μB": 3.67}}, "top_of_the_host's_phonon_bands_in_r²SCAN": "784 cm⁻¹, from the force constants of a perfect cell of 144 sites. Those lack the long-range field of the longest longitudinal optical waves, which may lie higher, or in a gap. Without that field a gap among the optical bands can also close, and a mode in it then isn't listed.", "local_modes": [{"r²SCAN_wavenumber_cm⁻¹": 942, "degeneracy": 1, "lies": "20% above the host's phonon bands", "motion": "It mainly stretches O#4–O#3.", "shares_of_its_kinetic_energy": {"O#3": 0.54, "O#4": 0.44}, "moves_for_a_longest_of_1": {"O#2": "-0.08 0.03 -0.02", "O#3": "-0.09 -0.05 -0.99", "O#4": "0.14 0.31 0.83", "O#5": "0.07 -0.01 0.01"}, "changes_of_bonds_with_those_moves": {"O#2–O#5": 0.16, "O#3–O#4": 1.87, "O#3–Hf#9": -0.7, "O#3–Zr#10": 0.56, "O#3–Zr#11": 0.51, "O#3–Hf#13": -0.44}, "isotopes_in_r²SCAN": [{"change": "¹⁸O in place of ¹⁶O at O#1, O#2 and O#3", "wavenumber_cm⁻¹": 914, "shift_cm⁻¹": -28.8}, {"change": "¹⁸O in place of ¹⁶O at O#4", "wavenumber_cm⁻¹": 920, "shift_cm⁻¹": -22.8}], "by_method_with_96_sites_and_one_k_point_cm⁻¹": {"r²SCAN": 951, "HSE06": 1039, "PBEsol": 932, "RPBE": 916}, "methods'_range_as_%_of_their_mean": 12.8}, {"r²SCAN_wavenumber_cm⁻¹": 905, "degeneracy": 1, "lies": "15% above the host's phonon bands", "motion": "It mainly stretches O#5–O#2.", "shares_of_its_kinetic_energy": {"O#2": 0.5, "O#5": 0.48}, "moves_for_a_longest_of_1": {"O#1": "0.06 -0.01 -0.07", "O#2": "-0.95 0.26 -0.17", "O#3": "0.01 0.01 0.09", "O#4": "0.01 -0.03 -0.07", "O#5": "0.98 -0.10 0.11"}, "changes_of_bonds_with_those_moves": {"O#1–O#6": 0.13, "O#2–O#5": 1.98, "O#2–Hf#7": 0.16, "O#2–Zr#11": -0.47, "O#3–O#4": -0.17}, "isotopes_in_r²SCAN": [{"change": "¹⁸O in place of ¹⁶O at O#1, O#2 and O#3", "wavenumber_cm⁻¹": 879, "shift_cm⁻¹": -25.6}, {"change": "¹⁸O in place of ¹⁶O at O#5", "wavenumber_cm⁻¹": 881, "shift_cm⁻¹": -24.6}], "by_method_with_96_sites_and_one_k_point_cm⁻¹": {"r²SCAN": 910, "HSE06": 1007, "PBEsol": 889, "RPBE": 863}, "methods'_range_as_%_of_their_mean": 15.7}, {"r²SCAN_wavenumber_cm⁻¹": 860, "degeneracy": 1, "lies": "10% above the host's phonon bands", "motion": "It mainly stretches O#6–O#1.", "shares_of_its_kinetic_energy": {"O#6": 0.48, "O#1": 0.47}, "moves_for_a_longest_of_1": {"O#1": "0.71 -0.23 -0.66", "O#2": "0.02 -0.09 0.13", "O#5": "-0.05 -0.01 -0.03", "O#6": "-0.63 -0.14 0.77"}, "changes_of_bonds_with_those_moves": {"O#1–O#6": 1.95, "O#1–Hf#8": 0.46, "O#1–Hf#7": -0.71, "O#1–Zr#12": 0.36, "O#2–O#5": -0.11, "O#2–Hf#7": -0.16, "O#2–Zr#11": 0.15}, "isotopes_in_r²SCAN": [{"change": "¹⁸O in place of ¹⁶O at O#1, O#2 and O#3", "wavenumber_cm⁻¹": 837, "shift_cm⁻¹": -22.9}, {"change": "¹⁸O in place of ¹⁶O at O#6", "wavenumber_cm⁻¹": 837, "shift_cm⁻¹": -22.5}], "by_method_with_96_sites_and_one_k_point_cm⁻¹": {"r²SCAN": 867, "HSE06": 989, "PBEsol": 832, "RPBE": 803}, "methods'_range_as_%_of_their_mean": 21.3}], "light_atoms_in_r²SCAN": [{"atom": "O#1", "neighbours_Å": {"O#6": 1.476, "Hf#8": 2.096, "Hf#7": 2.228, "Zr#12": 2.372}, "principal_axes": [{"axis": "-0.79 0.57 0.23", "force_constant_eV/Å²": 28.3, "own_wavenumber_cm⁻¹": 694, "quartiles_cm⁻¹": [580, 700, 860]}, {"axis": "-0.01 -0.38 0.92", "force_constant_eV/Å²": 19.6, "own_wavenumber_cm⁻¹": 578, "quartiles_cm⁻¹": [320, 560, 730]}, {"axis": "0.61 0.73 0.31", "force_constant_eV/Å²": 7.54, "own_wavenumber_cm⁻¹": 358, "quartiles_cm⁻¹": [260, 320, 420]}]}, {"atom": "O#2", "neighbours_Å": {"O#5": 1.464, "Hf#7": 2.036, "Zr#11": 2.195}, "principal_axes": [{"axis": "0.41 -0.70 0.58", "force_constant_eV/Å²": 27.6, "own_wavenumber_cm⁻¹": 685, "quartiles_cm⁻¹": [580, 710, 760]}, {"axis": "0.91 0.26 -0.32", "force_constant_eV/Å²": 25.6, "own_wavenumber_cm⁻¹": 660, "quartiles_cm⁻¹": [280, 710, 910]}, {"axis": "-0.07 -0.66 -0.75", "force_constant_eV/Å²": 5.76, "own_wavenumber_cm⁻¹": 313, "quartiles_cm⁻¹": [180, 260, 380]}]}, {"atom": "O#3", "neighbours_Å": {"O#4": 1.459, "Hf#9": 2.119, "Zr#10": 2.168, "Zr#11": 2.686, "Hf#13": 2.82}, "principal_axes": [{"axis": "-0.09 0.13 -0.99", "force_constant_eV/Å²": 32.4, "own_wavenumber_cm⁻¹": 742, "quartiles_cm⁻¹": [410, 940, 940]}, {"axis": "-0.01 -0.99 -0.13", "force_constant_eV/Å²": 13.5, "own_wavenumber_cm⁻¹": 478, "quartiles_cm⁻¹": [240, 530, 570]}, {"axis": "1.00 0.00 -0.09", "force_constant_eV/Å²": 5.26, "own_wavenumber_cm⁻¹": 299, "quartiles_cm⁻¹": [190, 270, 340]}]}], "bonds_by_method_with_96_sites_and_one_k_point_Å": {"O#1–O#6": {"r²SCAN": 1.476, "HSE06": 1.438, "PBEsol": 1.474, "RPBE": 1.495}, "O#2–O#5": {"r²SCAN": 1.464, "HSE06": 1.433, "PBEsol": 1.458, "RPBE": 1.476}, "O#3–O#4": {"r²SCAN": 1.458, "HSE06": 1.428, "PBEsol": 1.453, "RPBE": 1.468}}, "host_crystal": {"primitive_cell_Å": ["0.0000 5.0511 0.0000", "-0.0077 0.0000 5.0781", "5.2654 0.0000 -0.0080"], "supercell_matrices": {"144 sites": [[-2, 1, -1], [1, -2, -1], [-1, -2, 1]], "96 sites": [[0, 0, 2], [1, 2, 0], [-2, 0, 1]]}}, "run_times": ["r²SCAN relaxation, force constants and local modes, in VASP, in the small cell (98 atoms): 4,822 s on 32 vCPUs (AMD EPYC).", "r²SCAN relaxation, force constants and local modes, in VASP, in the main cell (146 atoms): 5,293 s on 32 vCPUs (AMD EPYC).", "r²SCAN relaxation and displacements, in VASP, in the small cell (98 atoms): 3,078 s on 16 vCPUs (AMD EPYC).", "HSE06 relaxation and displacements, in VASP, in the small cell (98 atoms): 9,542 s on 32 vCPUs (AMD EPYC).", "PBEsol relaxation and displacements, in VASP, in the small cell (98 atoms): 1,378 s on 16 vCPUs (AMD EPYC).", "RPBE relaxation and displacements, in VASP, in the small cell (98 atoms): 1,500 s on 16 vCPUs (AMD EPYC).", "r²SCAN single point at another spin, in VASP, in the small cell (98 atoms): 601 s on 16 vCPUs (AMD EPYC)."]}